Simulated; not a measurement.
{"title": "Diffusion of Os through hexagonal MoC, as an interstitial", "series": ["Guests in hexagonal MoC, between the sites", "Os in conducting carbides, between the sites"], "method": "Plane-wave PAW DFT in our DFT code, in a neutral periodic cell of the ideal crystal, of fixed size, at 0 K, with no zero-point energy or spin–orbit coupling. The learned potential PET-OMat-S 1.0 proposed starting structures, and gives none of the values. r²SCAN relaxed them with quicker settings: a 2×2×2 k-mesh, a smearing of 0.2 eV, coarser grids, larger cores for a host's late metals, and plane waves that fade out around 390 eV. r²SCAN's energies are single points at those structures, on a 6×6×6 mesh (interpolated from a coarser one) with that cutoff at 570 eV and a search for lower electronic and magnetic states, and are extrapolated from a smearing of 0.1 eV to none. PBEsol, RPBE and optB86b-vdW gave single points on the coarse mesh, with spin only where r²SCAN has moments and with those structures stretched to each one's own lattice, and take r²SCAN's correction for the mesh.", "search": "The potential found 22 forms and tried 145 paths between them. r²SCAN then made 28 relaxations, screened the saddles that could matter by single points, and made 22 climbing-image elastic bands, from bent starts. No saddle's vibrations were calculated. The search lets the guest push out a host atom that stays near, but adds no other defect to the ideal crystal. This is diffusion through the perfect lattice, while in a real film grain boundaries are often much faster.", "definitions": "The migration barrier is the highest saddle of the lowest path found on which the guest can travel without end, over the defect's lowest form. The highest saddle over the guest's own element is the solution energy plus the barrier. The guest comes from hexagonal close-packed Os. The host's formation energy takes its carbon from diamond. A relaxation volume is by how much the defect would swell the crystal at a fixed shape (which the bulk modulus also assumes), and directions are on the conventional cell's three axes.", "known_errors": "Interstitials' barriers in compounds haven't been checked against measurements. In tests, a final mesh 1.6 times as dense moved 9 barriers by 0.01 eV on average (0.4% of their size, and 0.03 eV at most), and 21 vacancies' formation energies by 0.03 eV on average (1.4% of their size, and 0.13 eV at most). Cells of twice the size moved 14 barriers by 0.09 eV on average (3.0% of their size, and 0.39 eV at most), and 12 vacancies' formation energies by 0.07 eV on average (2.3% of their size, and 0.29 eV at most). VASP in our DFT code's place moved 7 barriers by 0.01 eV on average (0.3% of their size, and 0.02 eV at most), and 4 vacancies' formation energies by 0.01 eV on average (0.3% of their size, and 0.02 eV at most). The search can miss a lower path or form. Of 53 routes that a test searched again, twice as hard and with other potentials, 4 ended with a saddle or a resting form over 0.1 eV lower, and 2 with one that much higher, by up to 23% of the barrier. ", "host": {"name": "hexagonal MoC", "structure": "WC type", "space_group": "P-6m2 (187)", "r²SCAN lattice constants, Å": [2.912, 2.912, 2.817], "r²SCAN bulk modulus, GPa": 365, "supercell": "128 sites, at least 11.27 Å from their images", "formation energy, eV per atom": {"r²SCAN": -0.21, "PBEsol": -0.22, "RPBE": -0.18, "optB86b-vdW": -0.22}, "r²SCAN mean Bader charges, e": {"Mo": 1.34, "C": -1.34}, "r²SCAN chemical potentials, in eV from the pure elements'": {"Mo-rich": {"Mo": 0.0, "C": -0.43}, "C-rich": {"Mo": -0.43, "C": 0.0}}}, "values": {"migration barrier, eV": {"r²SCAN": 1.5, "PBEsol": 1.92, "RPBE": 1.49, "optB86b-vdW": 1.62}, "solution energy, eV": {"r²SCAN": 9.7, "PBEsol": 9.52, "RPBE": 9.34, "optB86b-vdW": 9.53}, "highest saddle over the guest's own element, eV": {"r²SCAN": 11.2, "PBEsol": 11.43, "RPBE": 10.83, "optB86b-vdW": 11.16}, "directions": "That barrier is for travel within the (0 0 1) plane or any equivalent.", "migration barrier in all three dimensions (an upper bound), eV": {"r²SCAN": 3.4, "PBEsol": 3.88, "RPBE": 3.35, "optB86b-vdW": 3.55}, "with the guest never resting on a host atom's site": {"lowest such form over the lowest of all, eV": {"r²SCAN": 0.12, "PBEsol": 0.24, "RPBE": 0.15, "optB86b-vdW": 0.18}, "migration barrier from that form, eV": {"r²SCAN": 1.91, "PBEsol": 1.96, "RPBE": 1.71, "optB86b-vdW": 1.79}}, "agreement": "r²SCAN, PBEsol, RPBE and optB86b-vdW put the migration barrier from 1.49 to 1.92 eV, a spread of 29% of r²SCAN's value."}, "rates": {"about": "Each is log₁₀ of a rate in s⁻¹, as ν exp(−E/kT) with that functional's energy. ν is 16 THz, the frequency in a sine-shaped well of the limiting hop's r²SCAN height, length and mass. That leaves out the entropy and the number of equivalent hops, which can add two or more decades, and an error of 0.1 eV is 0.75 decades at 400 °C.", "one interstitial's passages over the highest saddle": {"100 °C": {"r²SCAN": -7.1, "PBEsol": -12.7, "RPBE": -7.0, "optB86b-vdW": -8.7}, "400 °C": {"r²SCAN": 2.0, "PBEsol": -1.2, "RPBE": 2.0, "optB86b-vdW": 1.1}, "800 °C": {"r²SCAN": 6.2, "PBEsol": 4.2, "RPBE": 6.2, "optB86b-vdW": 5.6}}}, "the lowest form, in r²SCAN": {"form": "The guest is on a site of Mo, 0.39 Å from its centre. Empty or shared site: C (2.6 Å from the guest). An atom of Mo (2.3 Å from the guest) lies off the sites, 2.22 Å from an atom of C. An atom of C (4.1 Å from the guest) lies off the sites, 1.58 Å from an atom of C.", "guest's nearest atoms' distances, Å": {"C": [2.02, 2.09, 2.18, 2.29, 2.33], "Mo": [2.33]}, "guest's Bader charge, e": 0.42, "guest's Bader volume, Å³": 13.3, "guest's moment, μB": 0.0, "relaxation volume, Å³": 18.3, "atoms around the guest (x y z from it, Å)": "C -1.22 -0.97 1.28; C 0.29 1.65 1.25; C -1.20 -0.91 -1.58; C 0.30 1.62 -1.59; C 1.78 -0.88 1.20; Mo 1.78 -0.04 -1.50; Mo -2.64 -0.07 -0.18; Mo 0.32 -0.07 2.65; Mo -1.15 2.47 -0.18; Mo -1.14 -2.59 -0.19; Mo 1.78 2.46 -0.18; Mo 1.77 -2.57 -0.15; Mo 0.14 -0.06 -3.16; C -2.60 1.63 1.23; C -2.60 1.63 -1.60"}, "the highest saddle, in r²SCAN": {"on a hop in which": "an atom of C moves 1.49 Å", "guest's nearest atoms' distances, Å": {"C": [1.95, 1.95, 2.03], "Mo": [2.31, 2.31, 2.46, 2.46, 2.46, 2.46]}, "guest's Bader charge, e": -0.21, "guest's Bader volume, Å³": 12.8, "guest's moment, μB": 0.0, "relaxation volume, Å³": 24.5, "atoms around the guest (x y z from it, Å)": "C -0.51 -1.88 0.00; C 1.39 1.37 0.00; C -1.76 1.02 0.00; Mo 1.47 -0.84 -1.57; Mo 1.47 -0.84 1.57; Mo -1.78 -0.82 -1.50; Mo -1.78 -0.82 1.50; Mo -0.18 1.95 1.49; Mo -0.18 1.95 -1.49; C 2.78 -1.60 0.00; C -0.16 -1.62 -2.84; C -0.16 -1.62 2.84; C 1.33 0.96 2.84; C 1.33 0.96 -2.84; C -1.64 0.95 -2.84; C -1.64 0.95 2.84"}, "path": {"about": "Energies here are r²SCAN's with the quicker settings, over form A, which is the lowest with the final ones. These hops can be repeated without end, and each round advances the guest by 2.52 Å along [1 -1 0] on average.", "forms": {"A": {"energy, eV": 0.0, "form": "The guest is on a site of Mo, 0.39 Å from its centre. Empty or shared site: C (2.6 Å from the guest). An atom of Mo (2.3 Å from the guest) lies off the sites, 2.22 Å from an atom of C. An atom of C (4.1 Å from the guest) lies off the sites, 1.58 Å from an atom of C."}, "B": {"energy, eV": 0.1, "form": "The guest lies off the sites, 0.94 Å from the nearest. Empty or shared site: C (0.9 Å from the guest). An atom of C (2.2 Å from the guest) lies off the sites, 1.55 Å from an atom of C."}, "C": {"energy, eV": 0.49, "form": "The guest is on a site of C, 0.51 Å from its centre. An atom of C (2.1 Å from the guest) lies off the sites, 1.59 Å from an atom of C."}, "D": {"energy, eV": 0.92, "form": "The guest lies off the sites, 1.33 Å from the nearest."}}, "hops": [{"from": "B", "to": "C", "in which": "the guest moves 0.98 Å", "top, eV": 0.78}, {"from": "C", "to": "B", "in which": "the guest moves 0.98 Å", "top, eV": 0.78}, {"from": "B", "to": "D", "in which": "an atom of C moves 1.49 Å", "top, eV": 1.51}, {"from": "D", "to": "B", "in which": "an atom of C moves 1.76 Å", "top, eV": 1.51}, {"from": "B", "to": "B", "in which": "an atom of C moves 1.71 Å, an atom of C moves 1.71 Å and the guest moves 1.31 Å", "top, eV": 1.51}]}, "run_times": ["r²SCAN relaxation of the perfect supercell, in our DFT code (128 atoms): 54 s on 16 vCPUs (AMD EPYC).", "r²SCAN single points at the full cutoff, on the fine mesh with a search for lower electronic states, and on the coarse mesh, in our DFT code, 6 runs (128 to 129 atoms): 33 to 47 s each on one H100.", "single points in PBEsol, RPBE, optB86b-vdW, in our DFT code, 2 runs (128 to 129 atoms): 16 to 36 s each on one H100.", "relaxations of a reference crystal or molecule in each functional, in our DFT code, 8 runs (1 to 8 atoms): 9 to 29 s each on 8 vCPUs (AMD EPYC, AMD EPYC 9755, Intel Xeon, Intel Xeon 6975P-C).", "a search for forms and paths with the learned potential PET-OMat-S 1.0, which only proposes structures (129 atoms): 4,576 s on 8 vCPUs (Intel Xeon).", "a stretch of the search for the lowest path, which is many r²SCAN relaxations and elastic bands, in our DFT code (129 atoms): 641 s on one H100."]}